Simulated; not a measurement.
{"material": "perovskite BaZrO₃, stress-free", "wanted": "its energy against competing phases", "series": ["perovskite AZrO₃, stress-free: A changes", "perovskite BaMO₃, stress-free: M changes"], "method": "Plane-wave PAW DFT in VASP 6.6.1 (a patched build, r10 and r13), at 0 K and without spin, in a neutral periodic cell, Ba₄Zr₄O₁₂. It has a cutoff of 600 eV, mostly the GW potentials, a correction for Pulay stress, and 16 k-points, moved a quarter of a step off Γ. The learned potential PET-MAD searched for distortions from 34 shaken starts, and PBEsol relaxed its lowest 2 minima and went on from the lowest. Each functional relaxed the atoms and the lattice itself, and went on downhill wherever a vibration at Γ was unstable, alone or with a strain, whose stiffness was taken from the learned potential. So only distortions with this cell's period were tried. Each other phase has its own search and relaxations, in a cell and on a k-mesh of its own. The ilmenite-type, 4H hexagonal and defect-pyrochlore cells had no test of their vibrations in DFT. HSE06's energies are for the r²SCAN+rVV10 structures, as PBEsol's on a fine k-mesh plus the hybrid's change from it on a coarse one.", "definitions": "A formula unit is that of the undoped host, BaZrO₃, with its share of any added or missing atoms. Energies have no zero-point or thermal part, and no surfaces. A cell's framework is the bonds of the cations on Zr's sites, up to 1.3 times each one's mean length. The cell counts as its phase while it keeps most of the ideal framework's bonds, gains few others, and keeps roughly its shape, so it may be tilted, distorted, or rebuilt around a dopant. Coordinations are Hoppe's effective ones.", "known_errors": ["These energies have no check against measurements for such oxides.", "In four cases, finer k-meshes moved these energies by up to 1.5 meV per formula unit (6% of that difference), and HSE06's by up to 4 meV (1% of that one).", "The learned potential slightly favours polar forms. Of the first 135 cells that were searched again from another seed, two ended lower, by 1 and 4 meV per formula unit. "], "the ilmenite-type phase's energy over the perovskite one's, in meV per formula unit": {"r²SCAN+rVV10": 708.7, "PBEsol": 555.5, "LDA": 618.9, "HSE06": 542.2, "methods_agree_on_the_sign": "yes"}, "the 4H hexagonal phase's energy over the perovskite one's, in meV per formula unit": {"r²SCAN+rVV10": 707.5, "PBEsol": 611.0, "LDA": 691.8, "HSE06": 596.0, "methods_agree_on_the_sign": "yes"}, "the defect-pyrochlore phase's energy over the perovskite one's, in meV per formula unit": {"r²SCAN+rVV10": 1593.2, "PBEsol": 1437.7, "LDA": 1485.8, "HSE06": 1423.4, "methods_agree_on_the_sign": "yes"}, "each_phase_in_r²SCAN+rVV10": {"perovskite": {"space_group": "I4/mcm", "a_b_c_A": [4.192, 4.197, 4.192], "volume_per_formula_unit_A3": 73.77, "mean_bond_A_and_coordination": {"Ba": [2.96, 11.9], "Zr": [2.098, 6.0]}, "framework's_bonds": {"ideal": 24, "lost": 0, "new": 0}, "largest_shift_from_an_ideal_site_A": 0.1, "HSE06_gap_eV": 4.75}, "ilmenite-type": {"space_group": "R-3", "a_b_c_A": [5.756, 5.756, 16.945], "volume_per_formula_unit_A3": 81.03, "mean_bond_A_and_coordination": {"Ba": [2.685, 5.9], "Zr": [2.111, 5.9]}, "framework's_bonds": {"ideal": 12, "lost": 0, "new": 0}, "largest_shift_from_an_ideal_site_A": 0.22, "HSE06_gap_eV": 5.91}, "4H hexagonal": {"space_group": "P31c", "a_b_c_A": [6.027, 6.027, 10.131], "volume_per_formula_unit_A3": 79.67, "mean_bond_A_and_coordination": {"Ba": [2.89, 8.6], "Zr": [2.099, 6.0]}, "framework's_bonds": {"ideal": 24, "lost": 0, "new": 0}, "largest_shift_from_an_ideal_site_A": 0.55, "HSE06_gap_eV": 4.79}, "defect-pyrochlore": {"space_group": "Fd-3m", "a_b_c_A": [10.9, 10.9, 10.9], "volume_per_formula_unit_A3": 80.94, "mean_bond_A_and_coordination": {"Ba": [2.684, 6.0], "Zr": [2.109, 6.0]}, "framework's_bonds": {"ideal": 24, "lost": 0, "new": 0}, "largest_shift_from_an_ideal_site_A": 0.15, "HSE06_gap_eV": 1.3}}, "run_times": ["a search with the learned potential PET-MAD, 4 runs (10 to 20 atoms): 27 to 70 s each on 16 vCPUs (AMD EPYC, Intel Xeon).", "PBEsol permittivity and Born charges by perturbation theory in Quantum ESPRESSO (20 atoms): 1,721 s on 16 vCPUs (AMD EPYC).", "PBEsol forces on displaced atoms in Quantum ESPRESSO, 3 runs (20 atoms): 455 to 470 s each on 16 vCPUs (AMD EPYC)."]}